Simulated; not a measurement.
{"formula": "Fr2Pt3S4", "space_group": "Fmmm", "property": "Bader charges", "method": {"name": "r²SCAN+rVV10, with Bader's analysis of the density", "program": "our DFT code", "known_error": "In our tests on over 100 crystals, our DFT code's and VASP's mean charges of an element differed by 0.01 e in the median, and by about 0.3 e at most, in perchlorates, where our DFT code's match a calculation with all the electrons."}, "notes": ["A Bader charge is not an oxidation state: in a salt it's usually smaller, and in an alloy it also counts how the atoms share the space.", "Our own script averages the atoms' charges, and gives any maximum of the density on a bond between two like atoms of a non-metal or metalloid to those atoms.", "The values leave out spin–orbit coupling.", "The remaining notes are on the crystal's structure and ground state.", "Nearly all the compounds of Fr from which the hull is built are copies of like elements' compounds, so a missing competing phase is likelier than usual.", "The gap in r²SCAN+rVV10 is typically 20 to 30% too narrow, by our tests."], "structure": {"cell": {"a": 6.443, "b": 10.972, "c": 13.789}, "sites": [["Fr", "8i", 0, 0, 0.3436], ["Pt", "4a", 0, 0, 0], ["Pt", "8e", 0.25, 0.25, 0], ["S", "16m", 0, 0.1681, 0.1067]], "relaxed_in": "r²SCAN+rVV10", "starting_structure": "a guess, made by putting other elements into another crystal's structure, with its cell estimated from like compounds, by learned potentials and a fit to DFT's volumes"}, "values": {"mean_charges_e": {"Fr": 0.83, "Pt": 0.15, "S": -0.53}, "mean_basin_volumes_Å3": {"Fr": 39.2, "Pt": 21.0, "S": 25.6}}, "ground_state": {"method": "r²SCAN+rVV10", "program": "our DFT code", "energy_above_hull_meV_per_atom": 0, "magnetic_order": "none"}, "run_times": {"this_property": ["Our DFT code, r²SCAN+rVV10 single point with Bader charges (9 atoms, 192 k-points): 50 s on 4 vCPUs (Intel Xeon)."]}}